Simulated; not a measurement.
{"series": "Diffusion of Ti in place of Si, with one Si vacancy, along grain boundaries of NiSi2 (fluorite)", "what_changes": "the boundary", "about": "These values are gathered from the members' own records, and the series may have further members that aren't given here. A pair of members is compared in the methods that have both. The methods disagree on it if two put it in opposite orders, each by more than any stated margin, and it's otherwise too close to tell if one is within that margin. Signs are counted likewise. A percentage is null where the mean size is within the margin. Agreement between methods doesn't show that they're right.", "quantities": [{"quantity": "migration barrier in the easiest direction, in eV", "methods_and_checks": ["r²SCAN forms and saddles in the DFT code, from a learned potential's search, with the other methods as single points on those structures, scaled to their own lattices. They're at 0 K, with one defect in a small periodic cell. Each migration barrier counts from the lowest state in its own cell, so a boundary that binds the mover can have a higher one than the crystal and still carry more. A migration barrier leaves out the cost of forming the defect. Antisites weren't sought beside a guest, while one of the host's own defects stands for any small group that was found with that atom less or more. Too few measurements could be compared to pass or fail our migration barriers in conducting compounds. The mean error of r²SCAN was 1.56 eV for 3 loosely measured activation energies of guests in films of TiN (205% of their size, with all of ours too high). Such measurements disagree widely, and a film may have open gaps between its grains. "], "members": [{"member": "Σ11 (113)[1-10] symmetric tilt boundary", "r²SCAN": 2.18, "PBEsol": 1.95, "RPBE": 1.81}, {"member": "Σ5 (310)[001] symmetric tilt boundary", "note": "At the boundary a lone Si vacancy's lowest form has antisites in r²SCAN. Those weren't sought systematically beside the guest, so the pair may be only metastable, and its values don't compare with that vacancy's.", "r²SCAN": 1.51, "PBEsol": 1.45, "RPBE": 1.38}, {"member": "Σ5 (210)[001] symmetric tilt boundary", "r²SCAN": 1.91, "PBEsol": 1.62, "RPBE": 1.56}], "agreement": {"margin": 0.05, "all methods": {"on_each_member's_sign": {"agree": 3, "disagree": 0}, "on_each_pair's_order": {"agree": 3, "disagree": 0}}, "PBEsol against r²SCAN": {"on_each_member's_sign": {"agree": 3, "disagree": 0}, "on_each_pair's_order": {"agree": 3, "disagree": 0}, "mean_difference": -0.193, "mean_absolute_difference_as_percent_of_the_mean_size": 10.4, "mean_absolute_difference_in_changes_between_members_as_percent_of_their_mean_size": 34.3}, "RPBE against r²SCAN": {"on_each_member's_sign": {"agree": 3, "disagree": 0}, "on_each_pair's_order": {"agree": 3, "disagree": 0}, "mean_difference": -0.283, "mean_absolute_difference_as_percent_of_the_mean_size": 15.2, "mean_absolute_difference_in_changes_between_members_as_percent_of_their_mean_size": 35.8}}}, {"quantity": "segregation energy of the lowest state, in eV (negative where it's bound)", "methods_and_checks": ["r²SCAN forms and saddles in the DFT code, from a learned potential's search, with the other methods as single points on those structures, scaled to their own lattices. They're at 0 K, with one defect in a small periodic cell. Each migration barrier counts from the lowest state in its own cell, so a boundary that binds the mover can have a higher one than the crystal and still carry more. A migration barrier leaves out the cost of forming the defect. Antisites weren't sought beside a guest, while one of the host's own defects stands for any small group that was found with that atom less or more. Too few measurements could be compared to pass or fail our migration barriers in conducting compounds. The mean error of r²SCAN was 1.56 eV for 3 loosely measured activation energies of guests in films of TiN (205% of their size, with all of ours too high). Such measurements disagree widely, and a film may have open gaps between its grains. "], "members": [{"member": "Σ11 (113)[1-10] symmetric tilt boundary", "r²SCAN": -1.56, "PBEsol": -1.52, "RPBE": -1.4}, {"member": "Σ5 (310)[001] symmetric tilt boundary", "note": "At the boundary a lone Si vacancy's lowest form has antisites in r²SCAN. Those weren't sought systematically beside the guest, so the pair may be only metastable, and its values don't compare with that vacancy's."}, {"member": "Σ5 (210)[001] symmetric tilt boundary", "r²SCAN": -0.68, "PBEsol": -0.79, "RPBE": -0.73}]}, {"quantity": "migration barrier in the easiest direction less the perfect crystal's, in eV", "methods_and_checks": ["r²SCAN forms and saddles in the DFT code, from a learned potential's search, with the other methods as single points on those structures, scaled to their own lattices. They're at 0 K, with one defect in a small periodic cell. Each migration barrier counts from the lowest state in its own cell, so a boundary that binds the mover can have a higher one than the crystal and still carry more. A migration barrier leaves out the cost of forming the defect. Antisites weren't sought beside a guest, while one of the host's own defects stands for any small group that was found with that atom less or more. Too few measurements could be compared to pass or fail our migration barriers in conducting compounds. The mean error of r²SCAN was 1.56 eV for 3 loosely measured activation energies of guests in films of TiN (205% of their size, with all of ours too high). Such measurements disagree widely, and a film may have open gaps between its grains. "], "members": [{"member": "Σ11 (113)[1-10] symmetric tilt boundary", "r²SCAN": 0.74, "PBEsol": 0.64, "RPBE": 0.44}, {"member": "Σ5 (310)[001] symmetric tilt boundary", "note": "At the boundary a lone Si vacancy's lowest form has antisites in r²SCAN. Those weren't sought systematically beside the guest, so the pair may be only metastable, and its values don't compare with that vacancy's.", "r²SCAN": 0.07, "PBEsol": 0.14, "RPBE": 0.01}, {"member": "Σ5 (210)[001] symmetric tilt boundary", "r²SCAN": 0.47, "PBEsol": 0.31, "RPBE": 0.19}], "agreement": {"margin": 0.05, "all methods": {"on_each_member's_sign": {"agree": 2, "disagree": 0, "too_close_to_tell": 1}, "on_each_pair's_order": {"agree": 3, "disagree": 0}}, "PBEsol against r²SCAN": {"on_each_member's_sign": {"agree": 3, "disagree": 0}, "on_each_pair's_order": {"agree": 3, "disagree": 0}, "mean_difference": -0.0633, "mean_absolute_difference_as_percent_of_the_mean_size": 25.8, "mean_absolute_difference_in_changes_between_members_as_percent_of_their_mean_size": 34.3}, "RPBE against r²SCAN": {"on_each_member's_sign": {"agree": 2, "disagree": 0, "too_close_to_tell": 1}, "on_each_pair's_order": {"agree": 3, "disagree": 0}, "mean_difference": -0.213, "mean_absolute_difference_as_percent_of_the_mean_size": 50.0, "mean_absolute_difference_in_changes_between_members_as_percent_of_their_mean_size": 35.8}}}, {"quantity": "activation energy of that mover's dilute flux in the easiest direction less the perfect crystal's, in eV (with the segregation energy counted)", "methods_and_checks": ["r²SCAN forms and saddles in the DFT code, from a learned potential's search, with the other methods as single points on those structures, scaled to their own lattices. They're at 0 K, with one defect in a small periodic cell. Each migration barrier counts from the lowest state in its own cell, so a boundary that binds the mover can have a higher one than the crystal and still carry more. A migration barrier leaves out the cost of forming the defect. Antisites weren't sought beside a guest, while one of the host's own defects stands for any small group that was found with that atom less or more. Too few measurements could be compared to pass or fail our migration barriers in conducting compounds. The mean error of r²SCAN was 1.56 eV for 3 loosely measured activation energies of guests in films of TiN (205% of their size, with all of ours too high). Such measurements disagree widely, and a film may have open gaps between its grains. "], "members": [{"member": "Σ11 (113)[1-10] symmetric tilt boundary", "r²SCAN": -0.82, "PBEsol": -0.89, "RPBE": -0.96}, {"member": "Σ5 (310)[001] symmetric tilt boundary", "note": "At the boundary a lone Si vacancy's lowest form has antisites in r²SCAN. Those weren't sought systematically beside the guest, so the pair may be only metastable, and its values don't compare with that vacancy's."}, {"member": "Σ5 (210)[001] symmetric tilt boundary", "PBEsol": -0.49, "RPBE": -0.53}]}]}